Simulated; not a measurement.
{"material": "Pnma HfSi(210) on Pca2₁ HfO₂(100)", "family": "metals on semiconductors and insulators", "design": {"substrate": "HfO2 Pca2_1", "film": "HfSi", "fit": 1}, "method": "One abrupt interface between two stoichiometric slabs in vacuum, at 0 K, with the film strained to the substrate. Indices are on the axes of each space group's standard setting. Each crystal was relaxed beforehand in r²SCAN+rVV10 in VASP. The learned potential PET-MAD ranked its faces and endings, and with D3 chose the arrangement, and but for magnetic metals and some other magnets set the film's thinning and inner displacements and each slab's far face, which DFT holds as they are. r²SCAN+rVV10 in our DFT code (PAW, 480 eV, dipole correction) relaxed up to 6 Å on each side of the interface, and the same atoms of each slab alone, for up to three pairs of endings. The values are those of the pair with the highest work of separation less the cost of its two cuts, which is the potential's less what the bare slabs gain in DFT. Band edges are those of the unstrained bulk crystals in HSE06, plus any spin–orbit shift from r²SCAN in VASP, lined up by the atoms' potentials in each slab's middle, and followed to the interface along any field there.", "check_against_measurements": {"summary": "The barriers were compared with published measurements on 249 pairs, whatever face was measured and with a pair's two barriers related by its measured gap, and were 0.45 eV off for electrons and 0.53 for holes (root mean square), with the largest misses on wide gaps. Their differences between two substrates under one metal beat predicting none, though for electrons only narrowly without the gaps of over 5 eV, but those between two metals on one substrate didn't: they were 0.44 eV off against 0.38, though 70% of those measured at 0.2 eV or more had the right sign. The works were compared with those of 62 pairs, mostly from liquid drops on ceramics or glass and then raised by 28% (the median by which the solid metals' calculated surface energies exceed their liquids' measured surface tensions), and were 0.76 J/m² too high on average, most of all on nitrides, SiC and diamond, and their differences were worse than predicting none (1.04 against 0.54 J/m²). The dipole is unchecked. Where two metals' barriers were calculated to differ by 0.65 eV or more, the measured difference was typically a third of that, so a ranking of metals is the calculation's, and may not hold in real contacts. The 25 electron barriers that were calculated at 0.6 eV or less, with 1.5 eV or more for holes, were 0.5 eV too low on average. About a fifth of the library was added after this comparison: most of its magnets, ordered alloys and semimetals, every crystal of over 24 atoms, and those with Pr, Nd or a noble gas. Eleven electron barriers with those metals, seven of them Cr's, were then 0.77 eV off, or 0.43 without Cr on BN, which was 2.2 eV too low. Three more were stopped unfinished.", "properties": {"electron barrier": {"bar": "missed, with an error in a change of substrate of 0.63 eV, against a bar of 0.40 and 1.31 for predicting no change", "least_change_taken_as_resolved": "0.65 eV"}, "hole barrier": {"bar": "missed, with an error in a change of substrate of 0.80 eV, against a bar of 0.40 and 1.71 for predicting no change", "least_change_taken_as_resolved": "0.8 eV"}}, "failed": {"a barrier's change between two metals on one substrate": "an error of 0.44 eV, against a bar of 0.40 and 0.38 for predicting no change", "work of separation": "an error in a change of 1.04 J/m², against a bar of 0.45 and 0.54 for predicting no change"}}, "known_limit": "Against measurements of liquid metals on crystals with a gap, this method's works of separation did worse than predicting no change. They are those of ideal, clean faces, and can be many times the measured ones, above all on diamond, SiC and nitrides.", "warnings": ["Nothing tests how far the two crystals would react in time, or whether this interface could be grown. Other faces, endings or oxygen contents can give very different values."], "caution": "Some of these results are doubtful; see the notes after them.", "substrate": {"formula": "HfO2", "space_group": "Pca2_1", "lattice_lengths_A": [5.223, 5.015, 5.037], "face": "(100)", "cells_in_the_ending": 1, "outer_planes_before_relaxing": "O, O at 0.5 Å, Hf at 1.1 Å, Hf at 1.4 Å (the cut goes through a plane of O₂, and leaves it partly filled, with O)", "on_the_relaxed_bare_face": "each element's outermost atom lies at a depth of 0.0 Å for O and 0.9 Å for Hf", "hse06_gap_eV": 6.04, "r2scan_rvv10_gap_without_spin_orbit_coupling_eV": 4.95, "spin_orbit_coupling_included": true, "bare_ionisation_energy_eV": 8.79, "bare_electron_affinity_eV": 2.75}, "film": {"formula": "HfSi", "space_group": "Pnma", "lattice_lengths_A": [6.853, 3.761, 5.218], "face": "(210)", "cells_in_the_ending": 1, "outer_planes_before_relaxing": "Hf₂Si₂, Hf₂Si₂ at 0.8 Å, Hf₂Si₂ at 2.6 Å", "on_the_relaxed_bare_face": "each element's outermost atom lies at a depth of 0.0 Å for Si and 0.4 Å for Hf", "note": "The lattice lengths are the unstrained crystal's, and the bare levels the strained film's.", "bare_work_function_eV": 4.17}, "fit": "1 cell of HfSi(210) on 2 of HfO₂(100), with [001] along [001], in 50.5 Å² and 124 atoms; the film is strained by −1.4% and −3.5% in the plane and +1.1% along its normal", "values": {"electron_barrier_eV": 1.83, "hole_barrier_eV": 4.21, "work_of_separation_J_per_m2": 1.8, "shortest_distance_across_A": 2.07, "interface_dipole_eV": -0.42}, "standard_errors": {}, "definitions": {"electron_barrier_eV": "The substrate's conduction edge less the Fermi level.", "hole_barrier_eV": "The Fermi level less the substrate's valence edge.", "work_of_separation_J_per_m2": "The energy to part the interface into two relaxed slabs, with the film still strained.", "shortest_distance_across_A": "The shortest distance between an atom of the substrate and one of the film.", "interface_dipole_eV": "How far joining raises the film's levels against the substrate's, from where a common vacuum level puts them."}, "search": ["the learned potential PET-MAD, with D3's dispersion, relaxed 32 placings, and has a work of separation of 2.00 J/m² for this one", "HfO₂ ends, before relaxing and in one cell of its face, in O, O at 0.5 Å, Hf at 1.1 Å, Hf at 1.4 Å (the cut goes through a plane of O₂, and leaves it partly filled, with O)", "HfSi ends, before relaxing and in one cell of its face, in Hf₂Si₂, Hf₂Si₂ at 0.8 Å, Hf₂Si₂ at 2.6 Å"], "other_endings": [], "bonding": "shortest distance across 2.07 Å (Hf–O, the film's atom first); contacts within 1.17 times their covalent radii and 0.7 Å of both atoms' shortest: Hf–O 7.9 per nm² at 2.07–2.29 Å, Si–Hf 5.9 per nm² at 2.86–3.21 Å", "structure": {"cell_A": [[0.0, 5.037, 0.0], [-10.029, 0.0, 0.0], [0.0, 0.0, 44.8]], "symbols": "O O Hf Hf O O O O Hf Hf O O O O Hf Hf O O O O Hf Hf O O O O Hf Hf O O O O Hf Hf O O O O Hf Hf O O O O Hf Hf O O O O Hf Hf O O O O Hf Hf O O O O Hf Hf O O O O Hf Hf O O O O Hf Hf O O O O Hf Hf O O Si Si Hf Hf Hf Hf Si Si Si Si Hf Hf Hf Hf Si Si Si Si Hf Hf Hf Hf Si Si Si Si Hf Hf Hf Hf Si Si Si Si Hf Hf Hf Hf Si Si", "substrate_atoms": 84, "positions_from_the_learned_potential_A": [[-10.01, 3.82, 7.11], [-2.55, 1.13, 7.29], [-3.81, 2.53, 8.04], [-1.22, 4.99, 8.22], [-2.29, 3.43, 8.91], [-4.93, 1.29, 9.16], [-4.91, 3.79, 9.7], [-2.28, 0.84, 10.03], [-1.2, 2.52, 10.63], [-3.84, 5.01, 10.96], [-2.84, 3.27, 11.53], [-0.18, 1.26, 11.95], [-0.19, 3.77, 12.25], [-2.87, 0.69, 12.74], [-3.85, 2.52, 13.26], [-1.17, 0.0, 13.6], [-2.15, 3.21, 14.12], [-4.81, 1.26, 14.66], [-4.81, 3.78, 14.82], [-2.15, 0.69, 15.35], [-1.17, 2.52, 15.87], [-3.85, 0.0, 16.21], [-2.87, 3.21, 16.73], [-0.2, 1.26, 17.27], [-0.2, 3.78, 17.43], [-2.87, 0.69, 17.96], [-3.85, 2.52, 18.48], [-1.17, 0.0, 18.82], [-2.15, 3.21, 19.34], [-4.83, 1.25, 19.87], [-4.83, 3.77, 20.09], [-2.16, 0.73, 20.62], [-1.16, 2.51, 21.1], [-3.85, 5.03, 21.39], [-2.8, 3.28, 22.03], [-0.2, 1.25, 22.5], [-0.15, 3.75, 22.82], [-2.93, 0.71, 23.34], [-3.88, 2.51, 23.72], [-1.24, 4.94, 24.02], [-2.19, 3.18, 24.63], [-5.35, 1.7, 24.89], [-5.0, 3.82, 7.11], [-7.57, 1.13, 7.29], [-8.83, 2.53, 8.04], [-6.24, 4.99, 8.22], [-7.31, 3.43, 8.91], [-9.95, 1.29, 9.16], [-9.92, 3.79, 9.7], [-7.29, 0.84, 10.03], [-6.21, 2.52, 10.63], [-8.85, 5.01, 10.96], [-7.85, 3.27, 11.53], [-5.2, 1.26, 11.95], [-5.21, 3.77, 12.25], [-7.88, 0.69, 12.74], [-8.86, 2.52, 13.26], [-6.18, 0.0, 13.6], [-7.16, 3.21, 14.12], [-9.83, 1.26, 14.66], [-9.83, 3.78, 14.82], [-7.16, 0.69, 15.35], [-6.18, 2.52, 15.87], [-8.86, 0.0, 16.21], [-7.88, 3.21, 16.73], [-5.22, 1.26, 17.27], [-5.22, 3.78, 17.43], [-7.88, 0.69, 17.96], [-8.86, 2.52, 18.48], [-6.18, 0.0, 18.82], [-7.16, 3.21, 19.34], [-9.84, 1.27, 19.9], [-9.83, 3.79, 20.12], [-7.2, 0.72, 20.6], [-6.24, 2.53, 21.09], [-8.86, 0.01, 21.46], [-7.84, 3.31, 22.06], [-5.13, 1.3, 22.39], [-5.19, 3.81, 22.74], [-7.79, 0.91, 23.2], [-8.89, 2.46, 23.85], [-6.13, 0.11, 23.95], [-7.45, 3.75, 24.66], [-9.94, 0.95, 25.02], [-2.28, 0.56, 37.69], [-7.3, 1.65, 37.69], [-4.7, 1.75, 37.27], [-9.72, 0.46, 37.27], [-1.69, 3.01, 36.74], [-6.7, 4.24, 36.74], [-4.04, 4.23, 36.86], [-9.05, 3.02, 36.86], [-4.98, 0.51, 34.96], [-9.99, 1.7, 34.96], [-7.35, 1.73, 34.84], [-2.33, 0.48, 34.84], [-4.33, 2.98, 34.29], [-9.34, 4.26, 34.29], [-6.7, 4.17, 34.1], [-1.69, 3.07, 34.09], [-7.63, 0.53, 32.42], [-2.64, 1.67, 32.43], [-10.01, 1.73, 32.27], [-4.99, 0.48, 32.26], [-7.02, 2.99, 31.73], [-2.0, 4.24, 31.73], [-9.4, 4.19, 31.57], [-4.36, 3.05, 31.57], [-0.29, 0.55, 29.88], [-5.29, 1.65, 29.85], [-2.66, 1.75, 29.71], [-7.66, 0.45, 29.75], [-9.67, 3.0, 29.2], [-4.66, 4.24, 29.13], [-2.01, 4.23, 29.02], [-7.02, 3.01, 29.04], [-2.97, 0.56, 27.16], [-7.97, 1.64, 27.31], [-5.36, 1.7, 27.07], [-0.33, 0.57, 27.17], [-2.31, 3.04, 26.67], [-7.38, 4.17, 26.69], [-4.74, 4.17, 26.35], [-9.77, 3.15, 26.54]], "relaxed_positions_A": [[-10.01, 3.82, 7.11], [-2.55, 1.13, 7.29], [-3.81, 2.53, 8.04], [-1.22, 4.99, 8.22], [-2.29, 3.43, 8.91], [-4.93, 1.29, 9.16], [-4.91, 3.79, 9.7], [-2.28, 0.84, 10.03], [-1.2, 2.52, 10.63], [-3.84, 5.01, 10.96], [-2.84, 3.27, 11.53], [-0.18, 1.26, 11.95], [-0.19, 3.77, 12.25], [-2.87, 0.69, 12.74], [-3.85, 2.52, 13.26], [-1.17, 0.0, 13.6], [-2.15, 3.21, 14.12], [-4.81, 1.26, 14.66], [-4.81, 3.78, 14.82], [-2.15, 0.69, 15.35], [-1.17, 2.52, 15.87], [-3.85, 0.0, 16.21], [-2.87, 3.21, 16.73], [-0.2, 1.26, 17.27], [-0.2, 3.78, 17.43], [-2.87, 0.69, 17.96], [-3.85, 2.52, 18.48], [-1.17, 0.0, 18.82], [-2.15, 3.21, 19.34], [-4.81, 1.24, 19.83], [-4.82, 3.76, 20.08], [-2.15, 0.71, 20.6], [-1.14, 2.51, 21.12], [-3.82, 5.01, 21.41], [-2.8, 3.25, 22.01], [-0.2, 1.23, 22.46], [-0.14, 3.74, 22.82], [-2.93, 0.68, 23.33], [-3.89, 2.47, 23.75], [-1.25, 4.9, 24.05], [-2.19, 3.13, 24.6], [-5.38, 1.68, 24.84], [-5.0, 3.82, 7.11], [-7.57, 1.13, 7.29], [-8.83, 2.53, 8.04], [-6.24, 4.99, 8.22], [-7.31, 3.43, 8.91], [-9.95, 1.29, 9.16], [-9.92, 3.79, 9.7], [-7.29, 0.84, 10.03], [-6.21, 2.52, 10.63], [-8.85, 5.01, 10.96], [-7.85, 3.27, 11.53], [-5.2, 1.26, 11.95], [-5.21, 3.77, 12.25], [-7.88, 0.69, 12.74], [-8.86, 2.52, 13.26], [-6.18, 0.0, 13.6], [-7.16, 3.21, 14.12], [-9.83, 1.26, 14.66], [-9.83, 3.78, 14.82], [-7.16, 0.69, 15.35], [-6.18, 2.52, 15.87], [-8.86, 0.0, 16.21], [-7.88, 3.21, 16.73], [-5.22, 1.26, 17.27], [-5.22, 3.78, 17.43], [-7.88, 0.69, 17.96], [-8.86, 2.52, 18.48], [-6.18, 0.0, 18.82], [-7.16, 3.21, 19.34], [-9.83, 1.27, 19.86], [-9.83, 3.79, 20.1], [-7.18, 0.72, 20.57], [-6.22, 2.52, 21.11], [-8.85, 0.0, 21.48], [-7.83, 3.31, 22.02], [-5.13, 1.26, 22.35], [-5.18, 3.78, 22.73], [-7.77, 0.91, 23.15], [-8.9, 2.43, 23.87], [-6.14, 0.08, 23.93], [-7.48, 3.74, 24.62], [-9.92, 0.91, 24.96], [-2.23, 0.55, 37.7], [-7.25, 1.63, 37.7], [-4.65, 1.74, 37.28], [-9.66, 0.45, 37.28], [-1.64, 3.0, 36.75], [-6.65, 4.23, 36.75], [-3.98, 4.21, 36.87], [-9.0, 3.01, 36.87], [-4.92, 0.5, 34.97], [-9.94, 1.69, 34.97], [-7.29, 1.72, 34.86], [-2.28, 0.47, 34.85], [-4.28, 2.97, 34.3], [-9.29, 4.25, 34.3], [-6.65, 4.16, 34.11], [-1.63, 3.06, 34.11], [-7.57, 0.52, 32.43], [-2.58, 1.66, 32.44], [-9.96, 1.72, 32.28], [-4.94, 0.46, 32.28], [-6.97, 2.98, 31.74], [-1.95, 4.23, 31.74], [-9.35, 4.18, 31.58], [-4.31, 3.04, 31.58], [-0.27, 0.55, 29.88], [-5.27, 1.64, 29.85], [-2.64, 1.74, 29.71], [-7.65, 0.45, 29.74], [-9.68, 3.01, 29.19], [-4.67, 4.23, 29.13], [-2.03, 4.22, 29.02], [-7.02, 3.01, 29.03], [-2.99, 0.55, 27.11], [-7.99, 1.63, 27.27], [-5.37, 1.69, 27.04], [-0.35, 0.53, 27.17], [-2.32, 3.03, 26.66], [-7.42, 4.17, 26.65], [-4.76, 4.15, 26.34], [-9.79, 3.11, 26.51]], "largest_force_eV_per_A": 0.016}, "notes_on_the_results": {"warnings": ["HfO₂'s bare levels, and so the dipole, are those of its partly filled plane, and may be far from a real surface's. So may the line-up, where the crystals hardly bond."]}, "run_times": ["structure search with the learned potential PET-MAD and D3 (124 atoms): 334 s on 16 vCPUs (AMD EPYC).", "r²SCAN+rVV10 potentials and edges of a bulk crystal in our DFT code (12 atoms): 10 s on 16 vCPUs (Intel Xeon).", "HSE06 band edges of a bulk crystal in our DFT code (12 atoms): 11 s on 16 vCPUs (AMD EPYC).", "r²SCAN+rVV10 relaxation of a slab in our DFT code, 3 runs (40 to 124 atoms): 80 to 771 s each on 16 vCPUs (AMD EPYC, Intel Xeon).", "r²SCAN+rVV10 single point of a slab in our DFT code, 3 runs (40 to 124 atoms): 63 to 430 s each on 16 vCPUs (AMD EPYC)."]}